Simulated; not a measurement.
{"formula": "Sc5Ge2As", "space_group": "I4/mcm", "property": "a calculation that gave no result", "of": {"calculation": "magnetocrystalline anisotropy", "settings": {"functional": "r2SCAN", "self-consistent": false}}, "method": {"name": "magnetocrystalline anisotropy, for the crystal as relaxed in r²SCAN", "program": "dft"}, "notes": ["The remaining notes are on the crystal's structure and ground state.", "r²SCAN can give a metal moments that are too large, or that the real one lacks, and can choose the wrong order."], "structure": {"cell": {"a": 7.154, "c": 12.525}, "sites": [["Sc", "4c", 0, 0, 0], ["Sc", "16l", 0.1614, 0.6614, 0.1474], ["Ge", "8h", 0.3594, 0.8594, 0], ["As", "4a", 0, 0, 0.25]], "relaxed_in": "r²SCAN", "starting_structure": "a guess, made by putting other elements into a known structure and scaling its cell"}, "ground_state": {"method": "r²SCAN", "program": "dft", "energy_above_hull_meV_per_atom": 102, "magnetic_order": "ferromagnetic"}, "notes_on_the_results": {"notes": ["The anisotropy is not settled, since the spins' response to spin–orbit coupling could not be solved."]}, "run_times": {"this_calculation": ["r²SCAN single point with force-theorem magnetic anisotropy, stopped by an error (16 atoms, 147 k-points, spin-polarised): 58 s on 16 vCPUs (Intel Xeon)."]}}